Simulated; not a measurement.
{"series": "added HX (9.1 per nm², or 3/2 for each (1×1) cell of the unreconstructed face), on bare GaN(10-10)", "what_changes": "the halogen X", "about": "These values are gathered from the members' own records, and the series may have further members that aren't given here. A pair of members is compared in the methods that have both. The methods disagree on it if two put it in opposite orders, each by more than any stated margin, and it's otherwise too close to tell if one is within that margin. Signs are counted likewise. A percentage is null where the mean size is within the margin. Agreement between methods doesn't show that they're right.", "quantities": [{"quantity": "the mean energy of HX(g) → HX(surface, split or whole), in eV", "methods_and_checks": ["r²SCAN+rVV10, on the lowest structures that a search on learned potentials and DFT's relaxations found. A mean or a change counts from the starting surface. RPBE, rev-vdW-DF2 and HSE06 are single points on the r²SCAN+rVV10 structures and lattice, and of those only rev-vdW-DF2 has dispersion. The cell keeps the untreated lattice, so a modified layer can be strained. Energies have no zero-point, thermal or spin–orbit terms, and none is a barrier. These values haven't been checked against measurements."], "members": [{"member": "F", "note": "Back bonds broken in the cell: 3. Added atoms that lie beneath a neighbour, other than H on N, O or a halogen: 0. Still whole: 0 of the 9 HF. Formed, and still on the surface: 1 NH₄⁺.", "r²SCAN+rVV10": -2.18, "RPBE": -1.6, "rev-vdW-DF2": -1.94, "HSE06": -1.93}, {"member": "Cl", "note": "Back bonds broken in the cell: 3. Added atoms that lie beneath a neighbour, other than H on N, O or a halogen: 1. Atoms other than H, N, O, S and halogens that lie over 1.2 Å from the starting places that they best match: 1 Ga (up to 5.3 Å; 1 lifted by over 1.5 Å, and at most 4.3). Still whole: 0 of the 9 HCl.", "r²SCAN+rVV10": -2.22, "RPBE": -1.58, "rev-vdW-DF2": -2.03, "HSE06": -1.99}, {"member": "Br", "note": "Back bonds broken in the cell: 3. Added atoms that lie beneath a neighbour, other than H on N, O or a halogen: 1. Atoms other than H, N, O, S and halogens that lie over 1.2 Å from the starting places that they best match: 1 Ga (up to 5.7 Å; 1 lifted by over 1.5 Å, and at most 4.9). Still whole: 1 of the 9 HBr.", "r²SCAN+rVV10": -2.29, "RPBE": -1.7, "rev-vdW-DF2": -2.1, "HSE06": -2.06}], "agreement": {"margin": 0.03, "all methods": {"on_each_member's_sign": {"agree": 3, "disagree": 0}, "on_each_pair's_order": {"agree": 2, "disagree": 0, "too_close_to_tell": 1}}, "RPBE against r²SCAN+rVV10": {"on_each_member's_sign": {"agree": 3, "disagree": 0}, "on_each_pair's_order": {"agree": 2, "disagree": 0, "too_close_to_tell": 1}, "mean_difference": 0.603, "mean_absolute_difference_as_percent_of_the_mean_size": 27.1, "mean_absolute_difference_in_changes_between_members_as_percent_of_their_mean_size": 54.5}, "rev-vdW-DF2 against r²SCAN+rVV10": {"on_each_member's_sign": {"agree": 3, "disagree": 0}, "on_each_pair's_order": {"agree": 3, "disagree": 0}, "mean_difference": 0.207, "mean_absolute_difference_as_percent_of_the_mean_size": 9.3, "mean_absolute_difference_in_changes_between_members_as_percent_of_their_mean_size": 45.5}, "HSE06 against r²SCAN+rVV10": {"on_each_member's_sign": {"agree": 3, "disagree": 0}, "on_each_pair's_order": {"agree": 3, "disagree": 0}, "mean_difference": 0.237, "mean_absolute_difference_as_percent_of_the_mean_size": 10.6, "mean_absolute_difference_in_changes_between_members_as_percent_of_their_mean_size": 18.2}}}, {"quantity": "the rise of the vacuum level over the slab's inside, in eV", "methods_and_checks": ["r²SCAN+rVV10, on the lowest structures that a search on learned potentials and DFT's relaxations found. A mean or a change counts from the starting surface. RPBE, rev-vdW-DF2 and HSE06 are single points on the r²SCAN+rVV10 structures and lattice, and of those only rev-vdW-DF2 has dispersion. The cell keeps the untreated lattice, so a modified layer can be strained. Energies have no zero-point, thermal or spin–orbit terms, and none is a barrier. These values haven't been checked against measurements. A rebuilt layer's shift of levels depends on the structure that its search ended in, which all the methods share. In 76 such layers a second search moved it by a mean 22% (0.24 eV) in r²SCAN+rVV10, and by up to 2 eV, with a change of sign. It moved 78 plain overlayers' shifts by a mean 4%, and seven of those by 0.05 to 0.5 eV."], "members": [{"member": "F", "r²SCAN+rVV10": 0.4, "RPBE": 0.42, "rev-vdW-DF2": 0.31, "HSE06": 0.61}, {"member": "Cl", "r²SCAN+rVV10": 2.41, "RPBE": 2.45, "rev-vdW-DF2": 2.23, "HSE06": 2.63}, {"member": "Br", "r²SCAN+rVV10": 1.79, "RPBE": 1.83, "rev-vdW-DF2": 1.61, "HSE06": 1.98}], "agreement": {"margin": 0.03, "all methods": {"on_each_member's_sign": {"agree": 3, "disagree": 0}, "on_each_pair's_order": {"agree": 3, "disagree": 0}}, "RPBE against r²SCAN+rVV10": {"on_each_member's_sign": {"agree": 3, "disagree": 0}, "on_each_pair's_order": {"agree": 3, "disagree": 0}, "mean_difference": 0.0333, "mean_absolute_difference_as_percent_of_the_mean_size": 2.2, "mean_absolute_difference_in_changes_between_members_as_percent_of_their_mean_size": 1.0}, "rev-vdW-DF2 against r²SCAN+rVV10": {"on_each_member's_sign": {"agree": 3, "disagree": 0}, "on_each_pair's_order": {"agree": 3, "disagree": 0}, "mean_difference": -0.15, "mean_absolute_difference_as_percent_of_the_mean_size": 9.8, "mean_absolute_difference_in_changes_between_members_as_percent_of_their_mean_size": 4.5}, "HSE06 against r²SCAN+rVV10": {"on_each_member's_sign": {"agree": 3, "disagree": 0}, "on_each_pair's_order": {"agree": 3, "disagree": 0}, "mean_difference": 0.207, "mean_absolute_difference_as_percent_of_the_mean_size": 13.5, "mean_absolute_difference_in_changes_between_members_as_percent_of_their_mean_size": 1.5}}}, {"quantity": "the energy to take off GaX₃(g), in eV", "methods_and_checks": ["r²SCAN+rVV10. Each value is one local removal from the lowest structure that a search found, with ligands from within 5 Å. What stays behind was only relaxed, so a value is an upper bound, and can jump by several eV between members with the atom that was within reach and how well its hole heals. All the methods share those structures, so their agreement doesn't make such a jump a trend in etching. None has been checked against a measurement. RPBE, rev-vdW-DF2 and HSE06 are single points on the r²SCAN+rVV10 structures and lattice, and of those only rev-vdW-DF2 has dispersion. The cell keeps the untreated lattice, so a modified layer can be strained. Energies have no zero-point, thermal or spin–orbit terms, and none is a barrier."], "members": [{"member": "F", "note": "Bonds cut: 2 Ga–N and 1 Ga–F. It had 3 of its 3 ligands already.", "r²SCAN+rVV10": 3.74, "RPBE": 1.64, "rev-vdW-DF2": 3.09, "HSE06": 2.77}, {"member": "Cl", "note": "Bonds cut: 1 Ga–Cl. It had 3 of its 3 ligands already.", "r²SCAN+rVV10": 0.66, "RPBE": -0.47, "rev-vdW-DF2": 0.49, "HSE06": 0.01}, {"member": "Br", "note": "Bonds cut: 1 Ga–Br. It had 3 of its 3 ligands already.", "r²SCAN+rVV10": 0.67, "RPBE": -0.25, "rev-vdW-DF2": 0.55, "HSE06": 0.09}], "agreement": {"margin": 0.03, "all methods": {"on_each_member's_sign": {"agree": 1, "disagree": 2}, "on_each_pair's_order": {"agree": 2, "disagree": 0, "too_close_to_tell": 1}}, "RPBE against r²SCAN+rVV10": {"on_each_member's_sign": {"agree": 1, "disagree": 2}, "on_each_pair's_order": {"agree": 2, "disagree": 0, "too_close_to_tell": 1}, "mean_difference": -1.38, "mean_absolute_difference_as_percent_of_the_mean_size": 81.9, "mean_absolute_difference_in_changes_between_members_as_percent_of_their_mean_size": 38.3}, "rev-vdW-DF2 against r²SCAN+rVV10": {"on_each_member's_sign": {"agree": 3, "disagree": 0}, "on_each_pair's_order": {"agree": 2, "disagree": 0, "too_close_to_tell": 1}, "mean_difference": -0.313, "mean_absolute_difference_as_percent_of_the_mean_size": 18.5, "mean_absolute_difference_in_changes_between_members_as_percent_of_their_mean_size": 17.2}, "HSE06 against r²SCAN+rVV10": {"on_each_member's_sign": {"agree": 2, "disagree": 0, "too_close_to_tell": 1}, "on_each_pair's_order": {"agree": 2, "disagree": 0, "too_close_to_tell": 1}, "mean_difference": -0.733, "mean_absolute_difference_as_percent_of_the_mean_size": 43.4, "mean_absolute_difference_in_changes_between_members_as_percent_of_their_mean_size": 12.7}}}, {"quantity": "the energy to take off NH₃(g), in eV", "methods_and_checks": ["r²SCAN+rVV10. Each value is one local removal from the lowest structure that a search found, with ligands from within 5 Å. What stays behind was only relaxed, so a value is an upper bound, and can jump by several eV between members with the atom that was within reach and how well its hole heals. All the methods share those structures, so their agreement doesn't make such a jump a trend in etching. None has been checked against a measurement. RPBE, rev-vdW-DF2 and HSE06 are single points on the r²SCAN+rVV10 structures and lattice, and of those only rev-vdW-DF2 has dispersion. The cell keeps the untreated lattice, so a modified layer can be strained. Energies have no zero-point, thermal or spin–orbit terms, and none is a barrier."], "members": [{"member": "F", "note": "Bonds cut: 1 N–H. It had 3 of its 3 ligands already.", "r²SCAN+rVV10": 1.97, "RPBE": 1.34, "rev-vdW-DF2": 1.82, "HSE06": 1.69}, {"member": "Cl", "note": "Bonds cut: 2 Ga–N and 1 N–H. It had 2 of its 3 ligands, and took 1 from other atoms.", "r²SCAN+rVV10": 0.89, "RPBE": -0.13, "rev-vdW-DF2": 0.74, "HSE06": 0.57}, {"member": "Br", "note": "Bonds cut: 2 Ga–N and 2 N–H. It had 1 of its 3 ligands, and took 2 from other atoms. With the rest in its lowest known form it would be 0.72 eV in r²SCAN+rVV10.", "r²SCAN+rVV10": 3.0, "RPBE": 2.33, "rev-vdW-DF2": 2.78, "HSE06": 2.85}], "agreement": {"margin": 0.03, "all methods": {"on_each_member's_sign": {"agree": 2, "disagree": 1}, "on_each_pair's_order": {"agree": 3, "disagree": 0}}, "RPBE against r²SCAN+rVV10": {"on_each_member's_sign": {"agree": 2, "disagree": 1}, "on_each_pair's_order": {"agree": 3, "disagree": 0}, "mean_difference": -0.773, "mean_absolute_difference_as_percent_of_the_mean_size": 39.6, "mean_absolute_difference_in_changes_between_members_as_percent_of_their_mean_size": 18.5}, "rev-vdW-DF2 against r²SCAN+rVV10": {"on_each_member's_sign": {"agree": 3, "disagree": 0}, "on_each_pair's_order": {"agree": 3, "disagree": 0}, "mean_difference": -0.173, "mean_absolute_difference_as_percent_of_the_mean_size": 8.9, "mean_absolute_difference_in_changes_between_members_as_percent_of_their_mean_size": 3.3}, "HSE06 against r²SCAN+rVV10": {"on_each_member's_sign": {"agree": 3, "disagree": 0}, "on_each_pair's_order": {"agree": 3, "disagree": 0}, "mean_difference": -0.25, "mean_absolute_difference_as_percent_of_the_mean_size": 12.8, "mean_absolute_difference_in_changes_between_members_as_percent_of_their_mean_size": 8.1}}}]}